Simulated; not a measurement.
{"series": "Rh clusters on monolayer MoTe₂", "what_changes": "the number of atoms", "about": "These values are gathered from the members' own records, and the series may have further members that aren't given here. A pair of members is compared in the methods that have both. The methods disagree on it if two put it in opposite orders, each by more than any stated margin, and it's otherwise too close to tell if one is within that margin. Signs are counted likewise. A percentage is null where the mean size is within the margin. Agreement between methods doesn't show that they're right.", "quantities": [{"quantity": "binding of the last atom, against a lone adatom, in eV", "methods_and_checks": ["Slab DFT in our DFT code, on the lowest flat and heaped clusters that a search with learned potentials and DFT found. Each semilocal method relaxed those, and any hybrid's or VASP's values are single points. A positive binding is a gain. One that breaks or much stretches a bond of the slab counts as reacted, and is used only where no other was found, or where most clusters react. A cluster is heaped if an atom sits on top of others, or stands over 1.2 Å above one and clearly further from the slab, so an upright one counts. Any other is called flat, and can be tilted, puckered or even three-dimensional. Either may be a saddle. This method missed our own marks against measurements. In r²SCAN+rVV10, dimers' binding on metals had a median error of 47% (0.09 eV; always guessing the measured median gives 34%), too strong in 6 of 14, with the right sign in 10 of 11 changes over 0.1 eV. Lone atoms' binding, nearly all on metals, had a median error of 26% (0.53 eV; always guessing the measured median gives 15%), too strong in 21 of 26, with the right sign in 48 of 62 changes over 0.1 eV. Whether the flat cluster of six is the lower gave the observed wetting in 50 of 59 pairs, and wrongly said 'wets' in 9 and 'does not wet' in 0, while guessing that metals alone are wetted gets 50. No nitride, silica or passivated face was among these. The search can miss a form's lowest cluster, and the slab, its mesh or a sheet's cell can be too small. A search of twice the effort from another seed, on 25 random pairs whose surface mostly stays intact, ended over 0.1 eV lower for 8 of 129 structures and as much higher for 1 (by at most 1.2 eV, or 11% of that one's binding against free atoms). It found 6 forms that the first hadn't, and missed 3. With a denser mesh (and a metal one layer thicker) or a wider sheet, the binding per atom of 12 clusters of four against free atoms moved by at most 0.09 eV (2%). Heaped less flat moved by at most 0.11 eV (10% of its mean size), but for one case whose new search missed the lowest heap, by 2.0 eV."], "members": [{"member": "2 atoms", "note": "Its heaped form reaches 2.4 Å deeper than the flat one, into the surface or a hollow of it, and so isn't a mound on top. Its own record lists doubts.", "r²SCAN+rVV10": 1.47, "PBEsol": 1.47, "rev-vdW-DF2": 1.55, "HSE06+D3(BJ)": 1.4}, {"member": "3 atoms", "note": "A reacted structure lies 2.3 eV lower in r²SCAN+rVV10. Its own record lists doubts.", "r²SCAN+rVV10": -0.33, "PBEsol": -0.3, "rev-vdW-DF2": -0.31}, {"member": "4 atoms", "note": "Its flat form's atoms differ in height by 1.1 Å, so that form isn't a level layer. Its own record lists doubts.", "r²SCAN+rVV10": 1.39, "PBEsol": 1.42, "rev-vdW-DF2": 1.41}, {"member": "5 atoms", "note": "Its flat form's atoms differ in height by 0.9 Å, so that form isn't a level layer. Its own record lists doubts.", "r²SCAN+rVV10": 0.9, "PBEsol": 0.76, "rev-vdW-DF2": 0.82}, {"member": "6 atoms", "note": "Its flat form's atoms differ in height by 0.8 Å, so that form isn't a level layer. A reacted structure lies 0.9 eV lower in r²SCAN+rVV10. Its own record lists doubts.", "r²SCAN+rVV10": 1.22, "PBEsol": 1.12, "rev-vdW-DF2": 1.32}], "agreement": {"margin": 0.05, "all methods": {"on_each_member's_sign": {"agree": 5, "disagree": 0}, "on_each_pair's_order": {"agree": 9, "disagree": 0, "too_close_to_tell": 1}}, "PBEsol against r²SCAN+rVV10": {"on_each_member's_sign": {"agree": 5, "disagree": 0}, "on_each_pair's_order": {"agree": 9, "disagree": 0, "too_close_to_tell": 1}, "mean_difference": -0.036, "mean_absolute_difference_as_percent_of_the_mean_size": 5.6, "mean_absolute_difference_in_changes_between_members_as_percent_of_their_mean_size": 11.5}, "rev-vdW-DF2 against r²SCAN+rVV10": {"on_each_member's_sign": {"agree": 5, "disagree": 0}, "on_each_pair's_order": {"agree": 10, "disagree": 0}, "mean_difference": 0.028, "mean_absolute_difference_as_percent_of_the_mean_size": 5.6, "mean_absolute_difference_in_changes_between_members_as_percent_of_their_mean_size": 10.3}}}, {"quantity": "energy per atom over the bulk metal, in eV", "methods_and_checks": ["Slab DFT in our DFT code, on the lowest flat and heaped clusters that a search with learned potentials and DFT found. Each semilocal method relaxed those, and any hybrid's or VASP's values are single points. A positive binding is a gain. One that breaks or much stretches a bond of the slab counts as reacted, and is used only where no other was found, or where most clusters react. A cluster is heaped if an atom sits on top of others, or stands over 1.2 Å above one and clearly further from the slab, so an upright one counts. Any other is called flat, and can be tilted, puckered or even three-dimensional. Either may be a saddle. This method missed our own marks against measurements. In r²SCAN+rVV10, dimers' binding on metals had a median error of 47% (0.09 eV; always guessing the measured median gives 34%), too strong in 6 of 14, with the right sign in 10 of 11 changes over 0.1 eV. Lone atoms' binding, nearly all on metals, had a median error of 26% (0.53 eV; always guessing the measured median gives 15%), too strong in 21 of 26, with the right sign in 48 of 62 changes over 0.1 eV. Whether the flat cluster of six is the lower gave the observed wetting in 50 of 59 pairs, and wrongly said 'wets' in 9 and 'does not wet' in 0, while guessing that metals alone are wetted gets 50. No nitride, silica or passivated face was among these. The search can miss a form's lowest cluster, and the slab, its mesh or a sheet's cell can be too small. A search of twice the effort from another seed, on 25 random pairs whose surface mostly stays intact, ended over 0.1 eV lower for 8 of 129 structures and as much higher for 1 (by at most 1.2 eV, or 11% of that one's binding against free atoms). It found 6 forms that the first hadn't, and missed 3. With a denser mesh (and a metal one layer thicker) or a wider sheet, the binding per atom of 12 clusters of four against free atoms moved by at most 0.09 eV (2%). Heaped less flat moved by at most 0.11 eV (10% of its mean size), but for one case whose new search missed the lowest heap, by 2.0 eV."], "members": [{"member": "2 atoms", "note": "Its heaped form reaches 2.4 Å deeper than the flat one, into the surface or a hollow of it, and so isn't a mound on top. Its own record lists doubts.", "r²SCAN+rVV10": 1.99, "PBEsol": 2.01, "rev-vdW-DF2": 1.96}, {"member": "3 atoms", "note": "A reacted structure lies 2.3 eV lower in r²SCAN+rVV10. Its own record lists doubts.", "r²SCAN+rVV10": 2.34, "PBEsol": 2.35, "rev-vdW-DF2": 2.32}, {"member": "4 atoms", "note": "Its flat form's atoms differ in height by 1.1 Å, so that form isn't a level layer. Its own record lists doubts.", "r²SCAN+rVV10": 2.09, "PBEsol": 2.1, "rev-vdW-DF2": 2.07}, {"member": "5 atoms", "note": "Its flat form's atoms differ in height by 0.9 Å, so that form isn't a level layer. Its own record lists doubts.", "r²SCAN+rVV10": 2.04, "PBEsol": 2.08, "rev-vdW-DF2": 2.04}, {"member": "6 atoms", "note": "Its flat form's atoms differ in height by 0.8 Å, so that form isn't a level layer. A reacted structure lies 0.9 eV lower in r²SCAN+rVV10. Its own record lists doubts.", "r²SCAN+rVV10": 1.95, "PBEsol": 2.0, "rev-vdW-DF2": 1.94}], "agreement": {"margin": 0.04, "all methods": {"on_each_member's_sign": {"agree": 5, "disagree": 0}, "on_each_pair's_order": {"agree": 8, "disagree": 0, "too_close_to_tell": 2}}, "PBEsol against r²SCAN+rVV10": {"on_each_member's_sign": {"agree": 5, "disagree": 0}, "on_each_pair's_order": {"agree": 8, "disagree": 0, "too_close_to_tell": 2}, "mean_difference": 0.026, "mean_absolute_difference_as_percent_of_the_mean_size": 1.2, "mean_absolute_difference_in_changes_between_members_as_percent_of_their_mean_size": 12.5}, "rev-vdW-DF2 against r²SCAN+rVV10": {"on_each_member's_sign": {"agree": 5, "disagree": 0}, "on_each_pair's_order": {"agree": 8, "disagree": 0, "too_close_to_tell": 2}, "mean_difference": -0.016, "mean_absolute_difference_as_percent_of_the_mean_size": 0.8, "mean_absolute_difference_in_changes_between_members_as_percent_of_their_mean_size": 8.0}}}, {"quantity": "heaped less flat, for the whole cluster (positive if flat is lower), in eV", "methods_and_checks": ["Slab DFT in our DFT code, on the lowest flat and heaped clusters that a search with learned potentials and DFT found. Each semilocal method relaxed those, and any hybrid's or VASP's values are single points. A positive binding is a gain. One that breaks or much stretches a bond of the slab counts as reacted, and is used only where no other was found, or where most clusters react. A cluster is heaped if an atom sits on top of others, or stands over 1.2 Å above one and clearly further from the slab, so an upright one counts. Any other is called flat, and can be tilted, puckered or even three-dimensional. Either may be a saddle. This method missed our own marks against measurements. In r²SCAN+rVV10, dimers' binding on metals had a median error of 47% (0.09 eV; always guessing the measured median gives 34%), too strong in 6 of 14, with the right sign in 10 of 11 changes over 0.1 eV. Lone atoms' binding, nearly all on metals, had a median error of 26% (0.53 eV; always guessing the measured median gives 15%), too strong in 21 of 26, with the right sign in 48 of 62 changes over 0.1 eV. Whether the flat cluster of six is the lower gave the observed wetting in 50 of 59 pairs, and wrongly said 'wets' in 9 and 'does not wet' in 0, while guessing that metals alone are wetted gets 50. No nitride, silica or passivated face was among these. The search can miss a form's lowest cluster, and the slab, its mesh or a sheet's cell can be too small. A search of twice the effort from another seed, on 25 random pairs whose surface mostly stays intact, ended over 0.1 eV lower for 8 of 129 structures and as much higher for 1 (by at most 1.2 eV, or 11% of that one's binding against free atoms). It found 6 forms that the first hadn't, and missed 3. With a denser mesh (and a metal one layer thicker) or a wider sheet, the binding per atom of 12 clusters of four against free atoms moved by at most 0.09 eV (2%). Heaped less flat moved by at most 0.11 eV (10% of its mean size), but for one case whose new search missed the lowest heap, by 2.0 eV."], "members": [{"member": "4 atoms", "note": "Its flat form's atoms differ in height by 1.1 Å, so that form isn't a level layer. Its own record lists doubts.", "r²SCAN+rVV10": -0.02, "PBEsol": 0.03, "rev-vdW-DF2": 0.0, "HSE06+D3(BJ)": -0.05}, {"member": "5 atoms", "note": "Its flat form's atoms differ in height by 0.9 Å, so that form isn't a level layer. Its own record lists doubts.", "r²SCAN+rVV10": -0.66, "PBEsol": -0.55, "rev-vdW-DF2": -0.58}, {"member": "6 atoms", "note": "Its flat form's atoms differ in height by 0.8 Å, so that form isn't a level layer. A reacted structure lies 0.9 eV lower in r²SCAN+rVV10. Its own record lists doubts.", "r²SCAN+rVV10": -0.87, "PBEsol": -0.63, "rev-vdW-DF2": -0.84, "HSE06+D3(BJ)": -0.32}], "agreement": {"margin": 0.05, "all methods": {"on_each_member's_sign": {"agree": 2, "disagree": 0, "too_close_to_tell": 1}, "on_each_pair's_order": {"agree": 3, "disagree": 0}}, "PBEsol against r²SCAN+rVV10": {"on_each_member's_sign": {"agree": 2, "disagree": 0, "too_close_to_tell": 1}, "on_each_pair's_order": {"agree": 3, "disagree": 0}, "mean_difference": 0.133, "mean_absolute_difference_as_percent_of_the_mean_size": 25.8, "mean_absolute_difference_in_changes_between_members_as_percent_of_their_mean_size": 22.4}, "rev-vdW-DF2 against r²SCAN+rVV10": {"on_each_member's_sign": {"agree": 2, "disagree": 0, "too_close_to_tell": 1}, "on_each_pair's_order": {"agree": 3, "disagree": 0}, "mean_difference": 0.0433, "mean_absolute_difference_as_percent_of_the_mean_size": 8.4, "mean_absolute_difference_in_changes_between_members_as_percent_of_their_mean_size": 7.1}, "HSE06+D3(BJ) against r²SCAN+rVV10": {"on_each_member's_sign": {"agree": 1, "disagree": 0, "too_close_to_tell": 1}, "on_each_pair's_order": {"agree": 1, "disagree": 0}, "mean_difference": 0.26, "mean_absolute_difference_as_percent_of_the_mean_size": 65.2, "mean_absolute_difference_in_changes_between_members_as_percent_of_their_mean_size": 68.2}}}]}